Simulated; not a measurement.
{"formula": "Y4Ru3Au", "space_group": "P4/mmm", "property": "pair of antisites", "of": {"defect": "Au and Ru on each other's sites", "charge": 0}, "method": {"name": "r²SCAN supercell, relaxed in a fixed cell", "program": "dft", "known_error": "It wasn't checked against measurement; in our tests larger cells changed it by up to 0.52 eV, and may change it by more where the two atoms aren't neighbours or leave their sites."}, "notes": ["Two nearby atoms of unlike elements, from among Au, Ru and Y, were exchanged in a supercell of 64 atoms that repeats every 9.7 Å, and all atoms were relaxed in the fixed cell.", "An element's sites are numbered in the order in which the structure lists them.", "The values leave out spin–orbit coupling."], "values": {"energy_to_exchange_two_nearby_atoms_eV": -0.13}, "structure": {"cell": {"a": 3.438, "c": 13.788}, "sites": [["Y", "2g", 0, 0, 0.1209], ["Y", "2g", 0, 0, 0.3621], ["Ru", "1c", 0.5, 0.5, 0], ["Ru", "2h", 0.5, 0.5, 0.248], ["Au", "1d", 0.5, 0.5, 0.5]], "relaxed_in": "r²SCAN", "starting_structure": "a guess, made by putting other elements into another crystal's structure, and relaxing or resizing it with learned potentials"}, "ground_state": {"method": "r²SCAN", "program": "dft", "energy_above_hull_meV_per_atom": 5, "magnetic_order": "none"}, "notes_on_the_results": {"notes": ["The cheapest pair is Au–Ru1 (6.89 Å), whose exchange takes −0.13 eV. Since that is below zero, the crystal is lower with some atoms exchanged than in this order.", "The mean distance to the atoms that were nearest to each site goes from 3.20 to 3.14 Å with Ru on Au's site (8 Y and 4 Au, which end at 3.01 to 3.41 Å) and from 2.95 to 3.03 Å with Au on Ru1's site (8 Y).", "A learned potential (PET-OMat) gave DFT its first guesses, and found no other low minimum by pushing the atoms around this pair, leaving aside any in which it goes back. Also relaxed: Au–Ru1 (7.70 Å), 0.04 eV higher; Au–Ru2 (3.47 Å), 0.68 eV higher. Part of that comparison is only on the relaxation's coarser k-points. Further pairs were relaxed only with that potential, which puts Ru1–Y1 (2.95 Å), Ru2–Y1 (3.00 Å), Ru2–Y2 (2.90 Å) and 3 more higher, though it can misrank them."]}, "run_times": {"this_property": ["The learned potential PET-OMat, relaxations of a supercell with an antisite pair (64 atoms, 9 defect positions): 18 s on 16 vCPUs (Intel Xeon).", "r²SCAN relaxation in a fixed cell, 4 runs (64 atoms, 18 k-points, 4 steps): 19 to 43 s each on 16 vCPUs, summing to 2.2 min.", "r²SCAN single point, 8 runs (64 atoms): from 43 s to 4.6 min (both of those: 108 k-points) on 16 vCPUs, summing to 17 min.", "r²SCAN single point, 2 runs (8 atoms): 9 s (144 k-points) and 23 s (864 k-points) on 4 vCPUs (Intel Xeon).", "Together these used 5.4 vCPU-hours.", "Its runs, timed or not, include those on the perfect crystal."]}}